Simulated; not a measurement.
{"reaction": "MoOF4 + cyclo[NHSiH2NHSiH2] → MoO(cyclo[NSiH2NHSiH2])F3 + HF", "site": "cyclo[NHSiH2NHSiH2] stands for a silazane ring of two Si. The surface is silicon nitride.", "what": "Exchange. It breaks Mo–F and H–N, and makes Mo–N and H–F.", "about": "In area-selective deposition, unwanted growth often starts at a few sites or flaws of the surface that should stay bare. This is one first reaction at such a site, of a precursor, a fragment of one, an inhibitor, a co-reactant or a by-product. The second reactant is a small molecule that stands for one site of a surface, and its other groups only cap the bonds that would go on into the solid. It's free in the gas, so it lacks the solid's stiffness, crowding and neighbouring sites, and a cap that bends round and binds can set a value or a trend. Each molecule is taken as a monomer, though some dimerise, as many of Al's do. The entropies and rates are those of two free molecules, so they don't give a chance of sticking to a surface. The reaction was listed by rule, so the same pair may react faster in another way, and its molecules may never have been made. A complex may be held by a cap, and needn't be the lowest. Formulas show which atoms were joined at the start, and no multiple bonds.", "method": {"program": "PySCF 2.15.1, in Gaussian basis sets with density fitting. Elements beyond Kr have scalar-relativistic core potentials, and lighter ones no relativity.", "search": "The learned potential OrbMol-v2 searched each molecule's shapes, conformers and spins. It sought the path from random guesses with the bonds half made, and by drawing the free molecules together, and followed each saddle down on both sides. Isomers of one complex are taken to interconvert freely.", "structures": "The lowest few forms of each molecule and the lowest path's saddles were relaxed in ωB97X-D3(BJ), in def2-TZVP with def2-SVP on C and H. So were that path's intermediates, and the reactants' complex and the deepest one where the potential binds them by over 34 kJ/mol, in one whole spin. That functional also gave the harmonic vibrations (by finite differences), the dipoles, the Mayer bond orders and the Hirshfeld charges, whose free atoms are spherical, spin-restricted Hartree–Fock ones. A structure that is marked as repeated is ωB97X-V's instead, as are its vibrations.", "energies": "Single points on those structures in def2-TZVPD, with no counterpoise correction. ωB97M-V is the main method, and each molecule has the spin that is lowest in it. Open shells are unrestricted, and so is a singlet saddle, pair's complex or molecule with a partly filled d shell, where ωB97X-D3(BJ) finds that lower. Those states were tested for stability only in that functional, from which the others start. The d⁰ molecules of Cr, Ru and Os were tested too, unless a doubt says otherwise, but are taken as open shells only where all four functionals prefer that by 8 kJ/mol or more, since exact exchange favours it. Other singlet molecules are restricted and untested. r²SCAN has no exact exchange, and usually puts barriers too low. Spin–orbit coupling is left out, but for the levels of free O, OH and halogen atoms, which are from separate first-order PBE0 runs in our DFT code.", "CCSD(T)": "On restricted Hartree–Fock orbitals with a frozen core, in def2-TZVPP, plus MP2's change on going to def2-QZVPP. It isn't extrapolated to a complete basis. Transition metals' outer s and p shells, and the d shells of Ga to Br and In to I, are correlated in these valence bases with no counterpoise correction, which overbinds their saddles and complexes (by up to 26 kJ/mol, or 39%, in a few tests in MP2).", "thermal_terms": "Ideal gases at 1 bar, of rigid rotors with unscaled harmonic vibrations, each in one conformer. The entropy of modes under about 100 cm⁻¹ is damped by Grimme's formula. All the methods share these terms.", "rates": "Transition-state theory from the free reactants over each saddle, with Eckart's tunnelling. That is in series with their meeting, as hard spheres 5 Å across, and with the products' parting, by detailed balance with such a meeting (or for a single product, with its falling apart at kT/h). They're forward rates, in the limit of high pressure, with any complex in a steady state. An error of 10 kJ/mol changes one eightfold at 300 °C. The shared entropies' error can be tenfold too, and isn't in the spread."}, "known_errors": ["Against measurements on small molecules, ωB97M-V missed three of our five marks. Its reaction enthalpies are off by 7 kJ/mol on average (8%) in 27 cases with no transition metal, which passed, and by 20 (24%) in 14 with one, which missed. Its 16 rates of abstraction are off threefold on average, which passed. Its 12 other rates are off twentyfold, and their changes between like cases by 106%, which missed. The worst are its only two of transition metals: Ti(NMe2)4 with NH3 is ten million times too slow, for no known reason, and Fe(CO)4 with H2, which changes spin, 20,000 times too fast. Its 20 activation energies are off by 7 kJ/mol (42%), which missed. In that order CCSD(T), which lacks that Ti case, is off by 6%, 16%, elevenfold, eightfold and 21%. Four more cases have no calculated rate. Nearly all the rates are of silanes and germanes, and none is of Mo, W, Ru, Rh or Ir, nor of an exchange between centres, a silylation, an addition to an oxo or a transfer of O.", "In 47 random cases with a rate, most of them small, a separate search from other random starts gave one over ten times higher in 1 (2%), by 300,000 times, and over ten times lower in 2.", "DFT refines only the potential's lowest saddle for a stage, unless that fails. ", "No site's model was checked against a measurement on a surface. So a small difference between two sites may be chance."], "molecules": {"MoOF4": {"spin": "singlet", "reacting_bonds": ["Mo–F 1.84 Å, order 0.90"], "charges_e": ["Mo +1.13"], "dipole_D": 0.24, "symmetry_number": 4}, "cyclo[NHSiH2NHSiH2]": {"spin": "singlet", "reacting_bonds": ["H–N 1.00 Å, order 0.96"], "dipole_D": 0.0, "symmetry_number": 4}, "MoO(cyclo[NSiH2NHSiH2])F3": {"spin": "singlet", "reacting_bonds": ["Mo–N 1.87 Å, order 1.14"], "charges_e": ["Mo +1.04"], "dipole_D": 6.34, "symmetry_number": 1}, "HF": {"spin": "singlet", "reacting_bonds": ["H–F 0.93 Å, order 0.97"], "dipole_D": 1.9, "symmetry_number": 1}}, "reaction_enthalpy_at_298_K_kJ_mol": {"ωB97M-V": 22.4, "PW6B95-D3(BJ)": 12.5, "PBE0-D3(BJ)": 11.8, "r²SCAN-D4": 27.7, "CCSD(T)": 5.6, "range": "22.1 kJ/mol, 138% of their mean size", "signs": "agree"}, "of_which_zero_point_kJ_mol": -6.3, "reaction_entropy_at_298_K_J_mol_K": -12.3, "ωB97M-V_reaction_free_energy_at_1_bar_kJ_mol": {"100 °C": 27.9, "200 °C": 30.2, "300 °C": 32.5, "400 °C": 34.9}, "paths": [{"whole_spin": "singlet", "tries": 192, "path": "The lowest found. A lower one may exist.", "stages": [{"repeated": "So it was repeated in ωB97X-V, which gave any structure and vibrations here. ", "saddle_between": "the reactants' complex and the products' complex, by descents on the potential, whose saddle is like this one", "imaginary_mode_cm-1": "728i", "enthalpy_over_the_free_reactants_at_298_K_kJ_mol": {"ωB97M-V": 15.3, "PW6B95-D3(BJ)": 17.7, "PBE0-D3(BJ)": 10.3, "r²SCAN-D4": 12.1, "CCSD(T)": 4.0, "range": "13.7 kJ/mol, 115% of their mean size", "signs": "agree"}, "of_which_zero_point_kJ_mol": -5.9, "entropy_at_298_K_J_mol_K": -172.2, "parting": ["Mo–F 2.26 Å, order 0.41", "H–N 1.30 Å, order 0.38"], "forming": ["Mo–N 2.07 Å, order 0.76", "H–F 1.15 Å, order 0.52"], "charge_on_the_first_reactants_atoms_e": -0.09, "structure_Å": "Mo 0.00 0.00 0.00; F -1.18 -1.06 0.95; F 0.98 1.47 -0.55; F -1.30 1.63 0.89; F -1.13 0.12 -1.43; O 1.10 -1.16 -0.37; N 0.57 0.63 1.88; H -0.47 1.38 1.65; Si 2.09 1.44 2.35; H 1.94 2.91 2.47; H 3.22 1.12 1.44; N 2.02 0.54 3.82; H 2.61 0.51 4.63; Si 0.59 -0.33 3.39; H -0.61 -0.11 4.23; H 0.76 -1.79 3.14"}], "lowest_complexes_found": [{"what": "the reactants' complex", "enthalpy_over_the_free_reactants_at_298_K_kJ_mol": {"ωB97M-V": -79.1, "PW6B95-D3(BJ)": -77.4, "PBE0-D3(BJ)": -74.4, "r²SCAN-D4": -75.0, "range": "4.7 kJ/mol, 6% of their mean size", "signs": "agree"}, "entropy_at_298_K_J_mol_K": -169.4, "parting": ["Mo–F 1.85 Å, order 0.89", "H–N 1.01 Å, order 0.90"], "forming": ["Mo–N 2.39 Å, order 0.38", "H–F 2.41 Å, order 0.00"], "charge_on_the_first_reactants_atoms_e": -0.13}]}], "rates": {"°C": [100, 200, 300, 400], "log10_rate_constant_cm3_per_molecule_and_s": {"ωB97M-V": [-17.6, -17.0, -16.6, -16.3], "PW6B95-D3(BJ)": [-17.8, -17.2, -16.8, -16.5], "PBE0-D3(BJ)": [-16.8, -16.4, -16.1, -15.9], "r²SCAN-D4": [-17.2, -16.7, -16.3, -16.1], "CCSD(T)": [-15.9, -15.7, -15.5, -15.4], "range": [1.9, 1.5, 1.3, 1.1]}, "ωB97M-V_log10_chance_per_collision": [-8.1, -7.5, -7.2, -6.9], "ωB97M-V_limited_at_300_°C_by": "a saddle", "ωB97M-V_tunnelling_factor_at_the_highest_saddle": [1.0, 1.0, 1.0, 1.0]}, "doubts": ["Some of these results are doubtful; see the notes after them."], "notes_on_the_results": {"doubts": ["cyclo[NHSiH2NHSiH2] has an imaginary mode, of 164i cm⁻¹, which is counted as real. A lower structure may lie near."]}, "run_times": ["search over shapes, conformers and spins, with the learned potential OrbMol-v2, 4 runs (2 to 14 atoms): 12 to 82 s each on 4 vCPUs (AMD EPYC).", "ωB97X-D3(BJ) relaxations and vibrations, and single points in four functionals, in PySCF, 2 runs (6 to 10 atoms): 175 to 187 s each on 8 vCPUs (AMD EPYC).", "ωB97X-D3(BJ) relaxations and vibrations, and single points in four functionals, in PySCF (14 atoms): 2,203 s on 16 vCPUs (AMD EPYC).", "ωB97X-D3(BJ) relaxations and vibrations, and single points in four functionals, in PySCF (2 atoms): 10 s on 4 vCPUs (AMD EPYC).", "search for a reaction's path, with the learned potential OrbMol-v2, 2 runs (16 atoms): 389 to 849 s each on 16 vCPUs (AMD EPYC).", "ωB97X-D3(BJ) saddle search and vibrations, and single points in four functionals, in PySCF (16 atoms): 1,042 s on 16 vCPUs (AMD EPYC).", "ωB97X-V saddle search and vibrations, and single points in four functionals, in PySCF (16 atoms): 1,282 s on 32 vCPUs (AMD EPYC).", "ωB97X-D3(BJ) relaxation of a complex, its vibrations, and single points in four functionals, in PySCF (16 atoms): 1,693 s on 16 vCPUs (AMD EPYC).", "CCSD(T) in a triple-zeta basis, and MP2 in that and a quadruple-zeta one, in PySCF, 2 runs (14 to 16 atoms): 4,112 to 7,625 s each on 32 vCPUs (AMD EPYC).", "CCSD(T) in a triple-zeta basis, and MP2 in that and a quadruple-zeta one, in PySCF, 2 runs (6 to 10 atoms): 264 to 485 s each on 8 vCPUs (AMD EPYC).", "CCSD(T) in a triple-zeta basis, and MP2 in that and a quadruple-zeta one, in PySCF (2 atoms): 4 s on 4 vCPUs (AMD EPYC)."]}